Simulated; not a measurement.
{"formula": "Sc3Mn2Ga9", "space_group": "Immm", "property": "pair of antisites", "of": {"defect": "Ga and Mn on each other's sites", "charge": 0}, "method": {"name": "r²SCAN supercell, relaxed in a fixed cell", "program": "dft", "known_error": "It wasn't checked against measurement; in our tests larger cells changed it by up to 0.52 eV, and may change it by more where the two atoms aren't neighbours or leave their sites."}, "notes": ["Two nearby atoms of unlike elements, from among Ga, Mn and Sc, were exchanged in an antiferromagnetic supercell of 84 atoms that repeats every 9.3 Å, and all atoms were relaxed in the fixed cell.", "An element's sites are numbered in the order in which the structure lists them.", "The remaining notes are on the crystal's structure and ground state.", "r²SCAN can give a metal moments that are too large, or that the real one lacks, and can choose the wrong order."], "values": {"energy_to_exchange_two_nearby_atoms_eV": 0.98}, "structure": {"cell": {"a": 4.086, "b": 9.27, "c": 12.279}, "sites": [["Sc", "2a", 0, 0, 0], ["Sc", "4i", 0, 0, 0.2965], ["Mn", "4h", 0, 0.1713, 0.5], ["Ga", "2d", 0.5, 0, 0.5], ["Ga", "8l", 0, 0.2876, 0.1382], ["Ga", "8l", 0, 0.3666, 0.3489]], "relaxed_in": "r²SCAN", "starting_structure": "a guess, made by putting other elements into a known structure and scaling its cell"}, "ground_state": {"method": "r²SCAN", "program": "dft", "energy_above_hull_meV_per_atom": 13, "magnetic_order": "antiferromagnetic"}, "notes_on_the_results": {"notes": ["The cheapest pair is Ga1–Mn (2.59 Å), whose exchange takes 0.98 eV.", "The mean distance to the atoms that were nearest to each site goes from 2.59 to 2.57 Å with Mn on Ga1's site (3 Mn and 5 Ga, which end at 2.48 to 2.70 Å) and from 2.64 to 2.69 Å with Ga on Mn's site (1 Mn and 7 Ga, which end at 2.48 to 2.79 Å).", "The exchanged atoms' moments: Mn −3.1 μB, against −3.3 on its own site. Each is counted in a sphere whose size follows the atom's shortest bond, so part of a change can come from that. It has a net moment of 0.11 μB.", "A learned potential (PET-OMat) gave DFT its first guesses, and found no other low minimum by pushing the atoms around this pair, leaving aside any in which it goes back. Also relaxed: Ga3–Mn (2.59 Å), 0.45 eV higher; Ga2–Mn (2.68 Å), 0.51 eV higher. That comparison is only on the relaxation's coarser k-points. Further pairs were relaxed only with that potential, which puts Mn–Sc2 (2.96 Å), Ga2–Sc2 (2.95 Å), Ga1–Sc2 (3.23 Å) and 6 more higher, though it can misrank them."]}, "run_times": {"this_property": ["The learned potential PET-OMat, relaxations of a supercell with an antisite pair (84 atoms, 12 defect positions): 56 s on 16 vCPUs (AMD EPYC).", "r²SCAN relaxation in a fixed cell, 5 runs (84 atoms, 3×3×3 k-mesh, spin-polarised): from 7.4 min to 17 min (both of those: 5 steps) on 16 vCPUs (Intel Xeon), summing to 55 min.", "r²SCAN single point, 6 runs (spin-polarised): from 26 s (28 atoms, 81 k-points) to 22 min (84 atoms, 120 k-points) on 16 vCPUs (Intel Xeon), summing to 48 min.", "Together these used 28 vCPU-hours.", "Its runs, timed or not, include those on the perfect crystal."]}}